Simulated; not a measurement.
{"series": "The size of As on a site of O in crystals with a gap, at the charge 0", "what_changes": "the host", "about": "These values are gathered from the members' own records, and the series may have further members that aren't given here. A pair of members is compared in the methods that have both. The methods disagree on it if two put it in opposite orders, each by more than any stated margin, and it's otherwise too close to tell if one is within that margin. Signs are counted likewise. A percentage is null where the mean size is within the margin. Agreement between methods doesn't show that they're right.", "quantities": [{"quantity": "the relaxation volume, in Å³", "methods_and_checks": ["Plane-wave PAW DFT, from supercells' stresses, with each method on its own lattice. Against measurements, and as a share of their mean size, HSE06 missed the volumes of 12 dopants in Si, Ge, GaAs and diamond by 20% on average, the pressure shifts of 16 levels in Si, Ge, GaAs and InP by 19%, and the traceless dipoles of 6 defects in Si and diamond by 26%, with every clear sign right. Most of those levels' shifts are largely the band's own. No other host was checked, and so no oxide or nitride."], "members": [{"member": "wurtzite ZnO", "HSE06": 16.6, "DD-r²SCAN": 16.1, "r²SCAN": 15.7}, {"member": "α-Al2O3", "HSE06": 19.6, "DD-r²SCAN": 19.3, "r²SCAN": 19.8}, {"member": "α-quartz", "note": "This volume may depend on the supercell."}]}]}